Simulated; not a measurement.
{"formula": "Ta8W2Ru", "space_group": "C2/m", "property": "orbital make-up of the electronic states", "method": {"name": "r²SCAN, with Löwdin's projections of the states", "program": "our DFT code", "known_error": "In our tests on 61 crystals, our DFT code and VASP agreed within 0.05 eV on a centre and 1 point on a share nine times in ten, but another choice of orbitals often changes a share by 10 to 60% of itself, and typically moves a centre by 0.1 eV, or by 0.3 for an early metal's d and 0.7 for a metal's p."}, "notes": ["Our DFT code projects the states on free atoms' orbitals, made orthogonal by Löwdin's method, and our own script averages over energy, so counts and shares are approximate.", "A shell's centre is the mean energy of the middle 80% of its filled states, over all its element's atoms, and its marks are the means around their 10% and 90% points. Its count includes its share of the bonds, so a formally empty shell has one too.", "Energies are from the Fermi level, and states are counted down to −12 eV, or −17 for Ta 5d and W 5d. A shell may have gaps between its marks, so its centre is a mean and needn't be a level. Weight in a distant band can pull a mark far out, and the centre too.", "Densities of states are of both spins, and are converged to about 5%, except beside narrow peaks and in dips. Those at the Fermi level are averaged over about 0.1 eV, so beside a steep edge they take in its tail.", "The rest of the states lies in shells that aren't named, such as most elements' outer s, or in no orbital, as between the atoms. Most metals' empty p shells aren't projected on, so their neighbours' counts and shares take in part of that weight.", "These states are calculated without spin–orbit coupling, which would split Ta 5d and W 5d."], "values": {"filled_shells": {"Ta 5d": {"electrons_per_atom": 4.0, "centre_eV": -2.09, "lower_mark_eV": -4.3, "upper_mark_eV": -0.5}, "W 5d": {"electrons_per_atom": 5.1, "centre_eV": -2.11, "lower_mark_eV": -4.2, "upper_mark_eV": -0.6}, "Ru 4d": {"electrons_per_atom": 7.2, "centre_eV": -2.85, "lower_mark_eV": -4.4, "upper_mark_eV": -1.3}}, "states_at_the_fermi_level_per_eV_per_atom": 0.76, "mean_states_per_eV_per_atom_in_ranges_from_the_fermi_level": {"−1.5 to 0 eV": 1.17, "−0.3 to 0 eV": 0.82, "0 to 0.3 eV": 0.63, "0 to 1.5 eV": 0.54}, "shares_at_the_fermi_level_percent": {"Ta 5d": 68, "W 5d": 12, "Ru 4d": 4, "the rest": 16}, "states_at_the_fermi_level_per_eV_per_atom_of_its_element": {"Ta 5d": 0.71, "W 5d": 0.5, "Ru 4d": 0.3}}, "structure": {"cell": {"a": 13.386, "b": 4.599, "c": 7.082, "beta": 120.36}, "sites": [["Ta", "4i", 0.0942, 0, 0.4512], ["Ta", "4i", 0.1804, 0, 0.9172], ["Ta", "4i", 0.3641, 0, 0.8147], ["Ta", "4i", 0.4503, 0, 0.2747], ["W", "4i", 0.2747, 0, 0.3649], ["Ru", "2a", 0, 0, 0]], "relaxed_in": "r²SCAN", "starting_structure": "a guess, made by putting other elements into another crystal's structure, and relaxing or resizing it with learned potentials"}, "ground_state": {"method": "r²SCAN", "program": "our DFT code", "energy_above_hull_meV_per_atom": 2, "magnetic_order": "none"}, "notes_on_the_results": {"notes": ["Within 1.5 eV of the Fermi level the density of states, per eV and atom and averaged over about 0.1 eV, is highest (1.47) at −0.90 eV. It stays above half of that from −2.78 to +0.03 eV, which reaches beyond those 1.5 eV. Within 1.5 eV of the Fermi level it is lowest (0.36) at +0.60 eV."]}, "run_times": {"this_property": ["Our DFT code, r²SCAN single point with density of states (11 atoms, 384 k-points, 2,475-point k-mesh for the density of states): 57 s on 16 vCPUs (AMD EPYC)."]}}